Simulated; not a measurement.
{"reaction": "Ir(hfac)(CO) + H2O → IrH(hfac)(OH)(CO)", "what": "Oxidative addition in the gas: the metal inserts into the O–H bond of H2O.", "abbreviations": {"hfac": "hexafluoroacetylacetonate, C5HO2F6"}, "about": "One reaction of two uncharged molecules in the gas. The first is a precursor for atomic layer or chemical vapour deposition, a fragment of one or the product of its earlier exchanges, and the other a co-reactant, etchant, by-product or radical that it may meet. Such reactions run where doses overlap, and are only analogues of those on a surface. The reaction was listed by rule, so the same pair may react faster in another way, and its molecules may never have been made. Each is taken as a monomer, though some, such as BH3 and many of Al's, dimerise. Formulas show which atoms are joined, and no multiple bonds.", "method": {"program": "PySCF 2.15.1, in Gaussian basis sets with density fitting. Elements beyond Kr have scalar-relativistic core potentials, and lighter ones no relativity.", "search": "The learned potential OrbMol-v2 searched each molecule's shapes, conformers and spins. It sought the path from random guesses with the bonds half made, and by drawing the free molecules together, and followed each saddle down on both sides. Isomers of one complex are taken to interconvert freely.", "structures": "The lowest few forms of each molecule and the lowest path's saddles were relaxed in ωB97X-D3(BJ), in def2-TZVP with def2-SVP on C and H. So were that path's intermediates, and the reactants' complex and the deepest one where the potential binds them by over 34 kJ/mol, in one whole spin. That functional also gave the harmonic vibrations (by finite differences), the dipoles, the Mayer bond orders and the Hirshfeld charges, whose free atoms are spherical, spin-restricted Hartree–Fock ones.", "energies": "Single points on those structures in def2-TZVPD, with no counterpoise correction. ωB97M-V is the main method, and each molecule has the spin that is lowest in it. Open shells are unrestricted, and so is a singlet saddle, pair's complex or molecule with a partly filled d shell, where ωB97X-D3(BJ) finds that lower. Those states were tested for stability only in that functional, from which the others start. The d⁰ molecules of Cr, Ru and Os were tested too, unless a doubt says otherwise, but are taken as open shells only where all four functionals prefer that by 8 kJ/mol or more, since exact exchange favours it. Other singlet molecules are restricted and untested. r²SCAN has no exact exchange, and usually puts barriers too low. Spin–orbit coupling is left out, but for the levels of free O, OH and halogen atoms, which are from separate first-order PBE0 runs in our DFT code.", "thermal_terms": "Ideal gases at 1 bar, of rigid rotors with unscaled harmonic vibrations, each in one conformer. The entropy of modes under about 100 cm⁻¹ is damped by Grimme's formula. All the methods share these terms.", "rates": "Transition-state theory from the free reactants over each saddle, with Eckart's tunnelling. That is in series with their meeting, as hard spheres 5 Å across, and with the products' parting, by detailed balance with such a meeting (or for a single product, with its falling apart at kT/h). They're forward rates, in the limit of high pressure, with any complex in a steady state. An error of 10 kJ/mol changes one eightfold at 300 °C. The shared entropies' error can be tenfold too, and isn't in the spread."}, "known_errors": ["Against measurements on small molecules, ωB97M-V missed three of our five marks. Its reaction enthalpies are off by 7 kJ/mol on average (8%) in 27 cases with no transition metal, which passed, and by 20 (24%) in 14 with one, which missed. Its 16 rates of abstraction are off threefold on average, which passed. Its 12 other rates are off twentyfold, and their changes between like cases by 106%, which missed. The worst are its only two of transition metals: Ti(NMe2)4 with NH3 is ten million times too slow, for no known reason, and Fe(CO)4 with H2, which changes spin, 20,000 times too fast. Its 20 activation energies are off by 7 kJ/mol (42%), which missed. In that order CCSD(T), which lacks that Ti case, is off by 6%, 16%, elevenfold, eightfold and 21%. Four more cases have no calculated rate. Nearly all the rates are of silanes and germanes, and none is of Mo, W, Ru, Rh or Ir, nor of an exchange between centres, a silylation, an addition to an oxo or a transfer of O.", "In 47 random cases with a rate, most of them small, a separate search from other random starts gave one over ten times higher in 1 (2%), by 300,000 times, and over ten times lower in 2.", "DFT refines only the potential's lowest saddle for a stage, unless that fails. "], "molecules": {"Ir(hfac)(CO)": {"spin": "singlet", "charges_e": ["Ir +0.16"], "dipole_D": 1.16, "symmetry_number": 1}, "H2O": {"spin": "singlet", "reacting_bonds": ["O–H 0.96 Å, order 1.00"], "dipole_D": 2.05, "symmetry_number": 2}, "IrH(hfac)(OH)(CO)": {"spin": "singlet", "reacting_bonds": ["Ir–O 1.93 Å, order 0.97", "Ir–H 1.53 Å, order 0.96"], "charges_e": ["Ir +0.30"], "dipole_D": 1.56, "symmetry_number": 1}}, "the_parted_bond_in_the_product": "O–H 2.87 Å, order 0.03", "reaction_enthalpy_at_298_K_kJ_mol": {"ωB97M-V": -118.8, "PW6B95-D3(BJ)": -109.4, "PBE0-D3(BJ)": -116.5, "r²SCAN-D4": -134.1, "range": "24.7 kJ/mol, 21% of their mean size", "signs": "agree"}, "of_which_zero_point_kJ_mol": 5.5, "reaction_entropy_at_298_K_J_mol_K": -150.4, "ωB97M-V_reaction_free_energy_at_1_bar_kJ_mol": {"100 °C": -62.4, "200 °C": -47.2, "300 °C": -32.1, "400 °C": -17.2}, "paths": [{"whole_spin": "singlet", "tries": 264, "path": "The lowest found. A lower one may exist.", "stages": [{"saddle_between": "the reactants' complex and the product, by descents on the potential, whose saddle is like this one", "imaginary_mode_cm-1": "1157i", "enthalpy_over_the_free_reactants_at_298_K_kJ_mol": {"ωB97M-V": -47.8, "PW6B95-D3(BJ)": -46.0, "PBE0-D3(BJ)": -54.7, "r²SCAN-D4": -72.8, "range": "26.8 kJ/mol, 48% of their mean size", "signs": "agree"}, "of_which_zero_point_kJ_mol": -0.3, "entropy_at_298_K_J_mol_K": -153.5, "parting": ["O–H 1.43 Å, order 0.31"], "forming": ["Ir–O 2.04 Å, order 0.72", "Ir–H 1.60 Å, order 0.73"], "charge_on_the_first_reactants_atoms_e": 0.04, "structure_Å": "Ir 0.00 0.00 0.00; C 1.48 0.44 -1.00; O 2.41 0.71 -1.62; O -1.58 -0.50 1.20; C -2.55 -1.23 0.86; C -2.73 -1.91 -0.35; H -3.62 -2.52 -0.48; C -1.79 -1.86 -1.39; O -0.71 -1.22 -1.46; C -2.05 -2.70 -2.67; F -2.08 -1.90 -3.74; F -1.07 -3.59 -2.83; F -3.21 -3.37 -2.61; C -3.61 -1.37 1.97; F -4.08 -0.15 2.29; F -3.07 -1.92 3.06; F -4.65 -2.13 1.59; O 0.60 1.23 1.51; H -0.15 1.55 0.34; H -0.07 1.12 2.21"}], "lowest_complexes_found": [{"what": "the reactants' complex", "enthalpy_over_the_free_reactants_at_298_K_kJ_mol": {"ωB97M-V": -138.4, "PW6B95-D3(BJ)": -135.2, "PBE0-D3(BJ)": -138.2, "r²SCAN-D4": -143.2, "range": "8.0 kJ/mol, 6% of their mean size", "signs": "agree"}, "entropy_at_298_K_J_mol_K": -144.6, "parting": ["O–H 0.97 Å, order 0.95"], "forming": ["Ir–O 2.12 Å, order 0.44", "Ir–H 2.54 Å, order 0.00"], "charge_on_the_first_reactants_atoms_e": -0.27}]}], "rates": {"°C": [100, 200, 300, 400], "log10_rate_constant_cm3_per_molecule_and_s": {"ωB97M-V": [-9.3, -9.4, -9.9, -10.3], "PW6B95-D3(BJ)": [-9.3, -9.5, -10.0, -10.4], "PBE0-D3(BJ)": [-9.3, -9.3, -9.5, -9.8], "r²SCAN-D4": [-9.3, -9.2, -9.2, -9.2], "range": [0.0, 0.3, 0.8, 1.2]}, "ωB97M-V_log10_chance_per_collision": [0.0, -0.2, -0.7, -1.2], "ωB97M-V_limited_at_300_°C_by": "a saddle", "ωB97M-V_tunnelling_factor_at_the_highest_saddle": [1.0, 1.0, 1.0, 1.0]}, "doubts": ["A single product has to lose its energy in collisions, so at a reactor's low pressure the rate can be far lower, or the product may fall apart in another way.", "Some of these results are doubtful; see the notes after them."], "notes_on_the_results": {"doubts": ["Its highest saddle lies below the free reactants in electronic energy, where transition-state theory overstates the rate. No barrier was sought on the way into the complex before it."]}, "run_times": ["search over shapes, conformers and spins, with the learned potential OrbMol-v2, 3 runs (3 to 20 atoms): 13 to 121 s each on 4 vCPUs (AMD EPYC, Intel Xeon).", "ωB97X-D3(BJ) relaxations and vibrations, and single points in four functionals, in PySCF (17 atoms): 5,385 s on 16 vCPUs (Intel Xeon).", "ωB97X-D3(BJ) relaxations and vibrations, and single points in four functionals, in PySCF (3 atoms): 18 s on 4 vCPUs (AMD EPYC).", "ωB97X-D3(BJ) relaxations and vibrations, and single points in four functionals, in PySCF (20 atoms): 4,012 s on 32 vCPUs (AMD EPYC).", "search for a reaction's path, with the learned potential OrbMol-v2, 3 runs (20 atoms): 528 to 727 s each on 16 vCPUs (AMD EPYC).", "ωB97X-D3(BJ) saddle search and vibrations, and single points in four functionals, in PySCF (20 atoms): 2,381 s on 32 vCPUs (AMD EPYC).", "ωB97X-D3(BJ) relaxation of a complex, its vibrations, and single points in four functionals, in PySCF (20 atoms): 3,178 s on 32 vCPUs (AMD EPYC)."]}